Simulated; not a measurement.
{"series": "The size of C on a site of Si in crystals with a gap, at the charge 0", "what_changes": "the host", "about": "These values are gathered from the members' own records, and the series may have further members that aren't given here. A pair of members is compared in the methods that have both. The methods disagree on it if two put it in opposite orders, each by more than any stated margin, and it's otherwise too close to tell if one is within that margin. Signs are counted likewise. A percentage is null where the mean size is within the margin. Agreement between methods doesn't show that they're right.", "quantities": [{"quantity": "the relaxation volume, in Å³", "methods_and_checks": ["Plane-wave PAW DFT, from supercells' stresses, with each method on its own lattice. Against measurements, and as a share of their mean size, HSE06 missed the volumes of 12 dopants in Si, Ge, GaAs and diamond by 20% on average, the pressure shifts of 16 levels in Si, Ge, GaAs and InP by 19%, and the traceless dipoles of 6 defects in Si and diamond by 26%, with every clear sign right. Most of those levels' shifts are largely the band's own. No other host was checked, and so no oxide or nitride."], "members": [{"member": "3C-SiC", "HSE06": -10.0, "DD-r²SCAN": -9.7, "r²SCAN": -9.7}, {"member": "4H-SiC", "HSE06": -10.1, "DD-r²SCAN": -9.8, "r²SCAN": -9.7}, {"member": "SiGe ordered as zinc blende", "note": "The search met a lower arrangement of the same atoms, as another defect or with the host rebuilt, so this one is only metastable.", "HSE06": -23.1, "DD-r²SCAN": -22.1, "r²SCAN": -22.1}, {"member": "silicon", "HSE06": -25.7, "DD-r²SCAN": -25.2, "r²SCAN": -25.1}, {"member": "α-quartz", "note": "This volume may depend on the supercell."}, {"member": "β-Si3N4", "HSE06": -11.4, "DD-r²SCAN": -11.1, "r²SCAN": -11.0}]}]}